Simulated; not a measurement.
{"formula": "NaCm(CO3)2", "space_group": "Pmc2_1", "property": "orbital make-up of the electronic states", "method": {"name": "r²SCAN, with Löwdin's projections of the states", "program": "our DFT code", "known_error": "In our tests on 61 crystals, our DFT code and VASP agreed within 0.05 eV on a centre and 1 point on a share nine times in ten, but another choice of orbitals often changes a share by 10 to 60% of itself, and typically moves a centre by 0.1 eV, or by 0.3 for an early metal's d and 0.7 for a metal's p."}, "notes": ["Our DFT code projects the states on free atoms' orbitals, made orthogonal by Löwdin's method, and our own script averages over energy, so counts and shares are approximate.", "A shell's centre is the mean energy of the middle 80% of its filled states, over all its element's atoms, and its marks are the means around their 10% and 90% points. Its count includes its share of the bonds, so a formally empty shell has one too.", "What a shell has below the lowest energy that is counted, as in the 2s bands of N, O and F, is left out, so its count can be short.", "Energies are from the valence-band top, and states are counted down to −12 eV. A shell may have gaps between its marks, so its centre is a mean and needn't be a level. Weight in a distant band can pull a mark far out, and the centre too.", "In reality the 5f states of Cm are much changed by spin–orbit coupling and by correlation, which are left out, so their figures are only a rough guide.", "The shares of the highest filled and the lowest empty state are means over any states that are degenerate with them. Those within 0.3 eV can differ, since a flatter band nearby can outweigh that state.", "The rest of the states lies in shells that aren't named, such as most elements' outer s, or in no orbital, as between the atoms. Most metals' empty p shells aren't projected on, so their neighbours' counts and shares take in part of that weight.", "The d shell of Cm is wide enough to take in part of the neighbours' states, so its weight in the filled states can be too high.", "The remaining notes are on the crystal's structure and ground state.", "Nearly all the compounds of Cm from which the hull is built are copies of like elements' compounds, so a missing competing phase is likelier than usual.", "The gap in r²SCAN is typically 20 to 30% too narrow, by our tests.", "With spin–orbit coupling a gap in r²SCAN is usually too narrow, so it needn't be nearer the real one than the gap without.", "r²SCAN can choose the wrong magnetic order, or give one to a crystal that really has none."], "caution": "The crystal's structure or ground state is in some doubt; see the notes after the results.", "structure": {"cell": {"a": 5.115, "b": 6.348, "c": 7.035}, "sites": [["Na", "2a", 0, 0.0219, 0], ["Cm", "2b", 0.5, 0.3657, 0.2989], ["C", "2a", 0, 0.4678, 0.9701], ["C", "2b", 0.5, 0.0854, 0.7153], ["O", "2a", 0, 0.3544, 0.3846], ["O", "2b", 0.5, 0.2699, 0.6367], ["O", "4c", 0.2207, 0.3787, 0.0065], ["O", "4c", 0.2869, 0.0112, 0.2525]], "relaxed_in": "r²SCAN", "starting_structure": "a guess, made by putting other elements into another crystal's structure, with its cell estimated from like compounds, by learned potentials and a fit to DFT's volumes"}, "values": {"filled_shells": {"Cm 6d": {"electrons_per_atom": 1.1, "centre_eV": -4.21, "lower_mark_eV": -7.9, "upper_mark_eV": -1.2}, "Cm 5f": {"electrons_per_atom": 7.1, "centre_eV": -1.15, "lower_mark_eV": -2.1, "upper_mark_eV": -0.6}, "C 2p": {"electrons_per_atom": 1.4, "centre_eV": -6.29, "lower_mark_eV": -7.0, "upper_mark_eV": -5.7}, "O 2p": {"electrons_per_atom": 4.7, "centre_eV": -3.47, "lower_mark_eV": -7.3, "upper_mark_eV": -1.0}}, "shares_within_0.3_eV_of_the_valence_band_top_percent": {"O 2p": 68, "Cm 5f": 30, "Cm 6d": 1, "the rest": 1}, "shares_within_0.3_eV_of_the_conduction_band_bottom_percent": {"Cm 5f": 96, "O 2p": 1, "C 2p": 1, "Cm 6d": 1, "the rest": 1}, "shares_of_the_highest_filled_state_percent": {"O 2p": 68, "Cm 5f": 30, "Cm 6d": 1, "the rest": 1}, "shares_of_the_lowest_empty_state_percent": {"Cm 5f": 94, "C 2p": 2, "Cm 6d": 1, "O 2p": 1, "the rest": 2}}, "ground_state": {"method": "r²SCAN", "program": "our DFT code", "energy_above_hull_meV_per_atom": 0, "magnetic_order": "antiferromagnetic"}, "notes_on_the_results": {"notes": ["The remaining notes are on the crystal's structure and ground state.", "The ground state's band edges weren't searched for again with spin–orbit coupling, so its gap with that may be too wide."]}, "run_times": {"this_property": ["Our DFT code, r²SCAN single point with density of states (40 atoms, 48 k-points, 432-point k-mesh for the density of states, spin-polarised): 7.2 min on 16 vCPUs (Intel Xeon)."]}}